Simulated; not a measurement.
{"formula": "CaNi3B2", "space_group": "P6_422", "property": "orbital make-up of the electronic states", "method": {"name": "r²SCAN, with Löwdin's projections of the states", "program": "our DFT code", "known_error": "In our tests on 61 crystals, our DFT code and VASP agreed within 0.05 eV on a centre and 1 point on a share nine times in ten, but another choice of orbitals often changes a share by 10 to 60% of itself, and typically moves a centre by 0.1 eV, or by 0.3 for an early metal's d and 0.7 for a metal's p."}, "notes": ["Our DFT code projects the states on free atoms' orbitals, made orthogonal by Löwdin's method, and our own script averages over energy, so counts and shares are approximate.", "A shell's centre is the mean energy of the middle 80% of its filled states, over all its element's atoms, and its marks are the means around their 10% and 90% points. Its count includes its share of the bonds, so a formally empty shell has one too.", "Energies are from the Fermi level, and states are counted down to −12 eV, or −17 for B 2p. A shell may have gaps between its marks, so its centre is a mean and needn't be a level. Weight in a distant band can pull a mark far out, and the centre too.", "Densities of states are of both spins, and are converged to about 5%, except beside narrow peaks and in dips. Those at the Fermi level are averaged over about 0.1 eV, so beside a steep edge they take in its tail.", "The rest of the states lies in shells that aren't named, such as most elements' outer s, or in no orbital, as between the atoms. Most metals' empty p shells aren't projected on, so their neighbours' counts and shares take in part of that weight.", "The empty d shell of Ca is projected on for the shares, and not for the counts.", "The d shell of Ca is wide enough to take in part of the neighbours' states, so its weight at the Fermi level can be too high."], "values": {"filled_shells": {"Ni 3d": {"electrons_per_atom": 8.8, "centre_eV": -2.61, "lower_mark_eV": -4.5, "upper_mark_eV": -1.3}, "B 2p": {"electrons_per_atom": 2.8, "centre_eV": -4.16, "lower_mark_eV": -7.3, "upper_mark_eV": -1.2}}, "states_at_the_fermi_level_per_eV_per_atom": 0.3, "mean_states_per_eV_per_atom_in_ranges_from_the_fermi_level": {"−1.5 to 0 eV": 0.5, "−0.3 to 0 eV": 0.39, "0 to 0.3 eV": 0.3, "0 to 1.5 eV": 0.39}, "shares_at_the_fermi_level_percent": {"Ni 3d": 57, "B 2p": 25, "Ca 3d": 6, "the rest": 12}, "states_at_the_fermi_level_per_eV_per_atom_of_its_element": {"Ca 3d": 0.11, "Ni 3d": 0.34, "B 2p": 0.22}}, "structure": {"cell": {"a": 5.021, "c": 8.846}, "sites": [["Ca", "3a", 0, 0, 0], ["Ni", "3d", 0.5, 0, 0.5], ["Ni", "6f", 0.5, 0, 0.1996], ["B", "6i", 0.3729, 0.7458, 0]], "relaxed_in": "r²SCAN", "starting_structure": "a guess, made by putting other elements into another crystal's structure, and relaxing or resizing it with learned potentials"}, "ground_state": {"method": "r²SCAN", "program": "our DFT code", "energy_above_hull_meV_per_atom": 21, "magnetic_order": "none"}, "notes_on_the_results": {"notes": ["Within 1.5 eV of the Fermi level the density of states, per eV and atom and averaged over about 0.1 eV, is highest (1.33) at the lower end of that range. Within 1.5 eV of the Fermi level it is lowest (0.17) at −0.50 eV."]}, "run_times": {"this_property": ["Our DFT code, r²SCAN single point with density of states, 2 runs (18 atoms, 256 k-points, 1,800-point k-mesh for the density of states): 40 to 56 s each on 16 vCPUs (Intel Xeon).", "Of these, the runs added for the analysis of the shells (methods run: r²SCAN) used 15 vCPU-minutes.", "Of these, the runs added for the analysis of the Fermi level (methods run: r²SCAN) used 11 vCPU-minutes.", "A calculation may also rest on runs that weren't added for it."]}}